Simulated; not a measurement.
{"series": "Wet etching of Si(OH)₂F–OSi(OH)₃ by HF", "what_changes": "the number of explicit waters", "about": "These values are gathered from the members' own records, and the series may have further members that aren't given here. A pair of members is compared in the methods that have both. The methods disagree on it if two put it in opposite orders, each by more than any stated margin, and it's otherwise too close to tell if one is within that margin. Signs are counted likewise. A percentage is null where the mean size is within the margin. Agreement between methods doesn't show that they're right.", "quantities": [{"quantity": "the free-energy barrier at 25 °C, in kJ/mol, as the largest rise from the separate reactants, their complex or an intermediate", "methods_and_checks": ["Each cluster is a free molecule, whose name gives the bond that breaks after a dash, or as atoms 1 and 2 of its SMILES, and one step's rate isn't a film's etch rate. The functionals' values are def2-TZVPD single points by PySCF 2.15.1, in SMD water unless another continuum is named, on B3LYP-D4's structures, which a learned potential proposed, and with B3LYP-D4's vibrations. Any CCSD(T) is Psi4 1.11's DLPNO, with MP2's correction to the basis limit and ωB97M-V's solvation. The separate reactants are the cluster alone, and the etchant with its waters, each at 1 mol/L but for water, which is pure. Every method's barrier is along the path whose top is the lowest found by ωB97M-V, though it may start from a minimum beside that path, and every method's highest free energy is on that same path, which needn't be the lowest by the other methods. These calculations missed their check against measurements. ωB97M-V's barriers are 13 kJ/mol (17%) off on average for molecules in water, and order 49 of 53 clearly different pairs rightly, but its differences are about as far off as the measured ones are large. Against films' etch rates it's 27 kJ/mol (30%) off for Si, Ge and their compounds, and 44 (54%) too low for metals' oxides. It orders only 24 of 35 clear pairs of films rightly, and wrongly makes nitride faster than silica in dilute HF, and Ge slower than Si in H₂O₂."], "members": [{"member": "no further water molecules", "note": "Associative.", "ωB97M-V": 95.1, "PBE0-D3(BJ)": 92.3, "r²SCAN-D4": 87.2, "LC-ωPBE-D3(BJ)": 94.8, "CCSD(T)": 104.7, "ωB97M-V in C-PCM": 99.2}, {"member": "1 further water molecule", "note": "Associative.", "ωB97M-V": 54.9, "PBE0-D3(BJ)": 56.2, "r²SCAN-D4": 45.5, "LC-ωPBE-D3(BJ)": 58.4, "CCSD(T)": 63.0, "ωB97M-V in C-PCM": 61.1}, {"member": "2 further water molecules", "note": "Associative.", "ωB97M-V": 42.1, "PBE0-D3(BJ)": 42.0, "r²SCAN-D4": 32.9, "LC-ωPBE-D3(BJ)": 46.3, "CCSD(T)": 53.3, "ωB97M-V in C-PCM": 49.5}, {"member": "3 further water molecules", "note": "Associative.", "ωB97M-V": 37.1, "PBE0-D3(BJ)": 42.0, "r²SCAN-D4": 34.7, "LC-ωPBE-D3(BJ)": 44.8, "CCSD(T)": 47.8, "ωB97M-V in C-PCM": 40.2}, {"member": "4 further water molecules", "note": "Associative.", "ωB97M-V": 38.4, "PBE0-D3(BJ)": 42.5, "r²SCAN-D4": 34.4, "LC-ωPBE-D3(BJ)": 47.4, "ωB97M-V in C-PCM": 50.3}, {"member": "6 further water molecules", "note": "Associative.", "ωB97M-V": 30.9, "PBE0-D3(BJ)": 35.2, "r²SCAN-D4": 29.2, "LC-ωPBE-D3(BJ)": 41.3, "ωB97M-V in C-PCM": 40.9}], "agreement": {"margin": 4.0, "all methods": {"on_each_member's_sign": {"agree": 6, "disagree": 0}, "on_each_pair's_order": {"agree": 10, "disagree": 0, "too_close_to_tell": 5}}, "PBE0-D3(BJ) against ωB97M-V": {"on_each_member's_sign": {"agree": 6, "disagree": 0}, "on_each_pair's_order": {"agree": 12, "disagree": 0, "too_close_to_tell": 3}, "mean_difference": 1.95, "mean_absolute_difference_as_percent_of_the_mean_size": 5.9, "mean_absolute_difference_in_changes_between_members_as_percent_of_their_mean_size": 14.4}, "r²SCAN-D4 against ωB97M-V": {"on_each_member's_sign": {"agree": 6, "disagree": 0}, "on_each_pair's_order": {"agree": 11, "disagree": 0, "too_close_to_tell": 4}, "mean_difference": -5.77, "mean_absolute_difference_as_percent_of_the_mean_size": 11.6, "mean_absolute_difference_in_changes_between_members_as_percent_of_their_mean_size": 16.6}, "LC-ωPBE-D3(BJ) against ωB97M-V": {"on_each_member's_sign": {"agree": 6, "disagree": 0}, "on_each_pair's_order": {"agree": 11, "disagree": 0, "too_close_to_tell": 4}, "mean_difference": 5.75, "mean_absolute_difference_as_percent_of_the_mean_size": 11.8, "mean_absolute_difference_in_changes_between_members_as_percent_of_their_mean_size": 19.4}, "ωB97M-V in C-PCM against ωB97M-V": {"on_each_member's_sign": {"agree": 6, "disagree": 0}, "on_each_pair's_order": {"agree": 12, "disagree": 0, "too_close_to_tell": 3}, "mean_difference": 7.12, "mean_absolute_difference_as_percent_of_the_mean_size": 14.3, "mean_absolute_difference_in_changes_between_members_as_percent_of_their_mean_size": 16.6}, "CCSD(T) against ωB97M-V": {"on_each_member's_sign": {"agree": 4, "disagree": 0}, "on_each_pair's_order": {"agree": 6, "disagree": 0}, "mean_difference": 9.9, "mean_absolute_difference_as_percent_of_the_mean_size": 17.3, "mean_absolute_difference_in_changes_between_members_as_percent_of_their_mean_size": 5.6}}}, {"quantity": "the path's highest free energy above the separate reactants at 25 °C, in kJ/mol", "methods_and_checks": ["Each cluster is a free molecule, whose name gives the bond that breaks after a dash, or as atoms 1 and 2 of its SMILES, and one step's rate isn't a film's etch rate. The functionals' values are def2-TZVPD single points by PySCF 2.15.1, in SMD water unless another continuum is named, on B3LYP-D4's structures, which a learned potential proposed, and with B3LYP-D4's vibrations. Any CCSD(T) is Psi4 1.11's DLPNO, with MP2's correction to the basis limit and ωB97M-V's solvation. The separate reactants are the cluster alone, and the etchant with its waters, each at 1 mol/L but for water, which is pure. Every method's barrier is along the path whose top is the lowest found by ωB97M-V, though it may start from a minimum beside that path, and every method's highest free energy is on that same path, which needn't be the lowest by the other methods. These calculations missed their check against measurements. ωB97M-V's barriers are 13 kJ/mol (17%) off on average for molecules in water, and order 49 of 53 clearly different pairs rightly, but its differences are about as far off as the measured ones are large. Against films' etch rates it's 27 kJ/mol (30%) off for Si, Ge and their compounds, and 44 (54%) too low for metals' oxides. It orders only 24 of 35 clear pairs of films rightly, and wrongly makes nitride faster than silica in dilute HF, and Ge slower than Si in H₂O₂."], "members": [{"member": "no further water molecules", "ωB97M-V": 95.1, "PBE0-D3(BJ)": 91.7, "r²SCAN-D4": 83.1, "LC-ωPBE-D3(BJ)": 94.8, "CCSD(T)": 104.7, "ωB97M-V in C-PCM": 99.2}, {"member": "1 further water molecule", "ωB97M-V": 54.9, "PBE0-D3(BJ)": 56.2, "r²SCAN-D4": 45.5, "LC-ωPBE-D3(BJ)": 58.4, "CCSD(T)": 63.0, "ωB97M-V in C-PCM": 61.1}, {"member": "2 further water molecules", "ωB97M-V": 42.1, "PBE0-D3(BJ)": 42.0, "r²SCAN-D4": 32.9, "LC-ωPBE-D3(BJ)": 46.3, "CCSD(T)": 53.3, "ωB97M-V in C-PCM": 49.5}, {"member": "3 further water molecules", "ωB97M-V": 37.1, "PBE0-D3(BJ)": 42.0, "r²SCAN-D4": 33.8, "LC-ωPBE-D3(BJ)": 44.8, "CCSD(T)": 47.8, "ωB97M-V in C-PCM": 40.2}, {"member": "4 further water molecules", "ωB97M-V": 38.4, "PBE0-D3(BJ)": 42.5, "r²SCAN-D4": 34.4, "LC-ωPBE-D3(BJ)": 47.4, "ωB97M-V in C-PCM": 50.3}, {"member": "6 further water molecules", "ωB97M-V": 30.9, "PBE0-D3(BJ)": 35.0, "r²SCAN-D4": 26.8, "LC-ωPBE-D3(BJ)": 41.3, "ωB97M-V in C-PCM": 40.9}], "agreement": {"margin": 4.0, "all methods": {"on_each_member's_sign": {"agree": 6, "disagree": 0}, "on_each_pair's_order": {"agree": 11, "disagree": 0, "too_close_to_tell": 4}}, "PBE0-D3(BJ) against ωB97M-V": {"on_each_member's_sign": {"agree": 6, "disagree": 0}, "on_each_pair's_order": {"agree": 12, "disagree": 0, "too_close_to_tell": 3}, "mean_difference": 1.82, "mean_absolute_difference_as_percent_of_the_mean_size": 6.0, "mean_absolute_difference_in_changes_between_members_as_percent_of_their_mean_size": 15.0}, "r²SCAN-D4 against ωB97M-V": {"on_each_member's_sign": {"agree": 6, "disagree": 0}, "on_each_pair's_order": {"agree": 12, "disagree": 0, "too_close_to_tell": 3}, "mean_difference": -7.0, "mean_absolute_difference_as_percent_of_the_mean_size": 14.1, "mean_absolute_difference_in_changes_between_members_as_percent_of_their_mean_size": 17.1}, "LC-ωPBE-D3(BJ) against ωB97M-V": {"on_each_member's_sign": {"agree": 6, "disagree": 0}, "on_each_pair's_order": {"agree": 11, "disagree": 0, "too_close_to_tell": 4}, "mean_difference": 5.75, "mean_absolute_difference_as_percent_of_the_mean_size": 11.8, "mean_absolute_difference_in_changes_between_members_as_percent_of_their_mean_size": 19.4}, "ωB97M-V in C-PCM against ωB97M-V": {"on_each_member's_sign": {"agree": 6, "disagree": 0}, "on_each_pair's_order": {"agree": 12, "disagree": 0, "too_close_to_tell": 3}, "mean_difference": 7.12, "mean_absolute_difference_as_percent_of_the_mean_size": 14.3, "mean_absolute_difference_in_changes_between_members_as_percent_of_their_mean_size": 16.6}, "CCSD(T) against ωB97M-V": {"on_each_member's_sign": {"agree": 4, "disagree": 0}, "on_each_pair's_order": {"agree": 6, "disagree": 0}, "mean_difference": 9.9, "mean_absolute_difference_as_percent_of_the_mean_size": 17.3, "mean_absolute_difference_in_changes_between_members_as_percent_of_their_mean_size": 5.6}}}]}